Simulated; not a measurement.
{"formula": "Rh3PdSb2", "space_group": "Pmc2_1", "property": "Bader charges", "method": {"name": "r²SCAN, with Bader's analysis of the density", "program": "our DFT code", "known_error": "In our tests on over 100 crystals, our DFT code's and VASP's mean charges of an element differed by 0.01 e in the median, and by about 0.3 e at most, in perchlorates, where our DFT code's match a calculation with all the electrons."}, "notes": ["Sites are numbered by element in the order of the structure's list, and are given only where an element's atoms differ by 0.05 e or more.", "A Bader charge is not an oxidation state: in a salt it's usually smaller, and in an alloy it also counts how the atoms share the space.", "Our own script averages the atoms' charges, and gives any maximum of the density on a bond between two like atoms of a non-metal or metalloid to those atoms.", "Electrons between the atoms, as in an electride, count as an atom's unless the density has a maximum there.", "The values leave out spin–orbit coupling."], "values": {"mean_charges_e": {"Rh": -0.36, "Pd": -0.21, "Sb": 0.64}, "charges_of_unlike_sites_e": {"Rh1": -0.28, "Rh2": -0.38, "Rh3": -0.42}, "mean_basin_volumes_Å3": {"Rh": 16.6, "Pd": 16.5, "Sb": 16.4}}, "structure": {"cell": {"a": 4.145, "b": 7.951, "c": 6.012}, "sites": [["Rh", "2a", 0, 0.0619, 0], ["Rh", "2a", 0, 0.3191, 0.3826], ["Rh", "2b", 0.5, 0.1831, 0.6926], ["Pd", "2b", 0.5, 0.4419, 0.0842], ["Sb", "2a", 0, 0.3593, 0.8086], ["Sb", "2b", 0.5, 0.1333, 0.2699]], "relaxed_in": "r²SCAN", "starting_structure": "a guess, made by putting other elements into another crystal's structure, and relaxing or resizing it with learned potentials"}, "ground_state": {"method": "r²SCAN", "program": "our DFT code", "energy_above_hull_meV_per_atom": 11, "magnetic_order": "none"}, "run_times": {"this_property": ["Our DFT code, r²SCAN single point with Bader charges (12 atoms, 432 k-points): 80 s on 4 vCPUs (AMD EPYC)."]}}